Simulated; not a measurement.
{"material": "perovskite CaTiO₃ with 4 La for Ca and 4 Sc for Ti in 8 formula units, with its cations in a quasi-random order, stress-free", "wanted": "its energy against competing phases", "series": ["perovskite ATiO₃ with 4 La for A and 4 Sc for Ti in 8 formula units, with its cations in a quasi-random order, stress-free: A changes", "perovskite CaTiO₃ with 4 La for Ca and 4 M for Ti in 8 formula units, with its cations in a quasi-random order, stress-free: M changes", "perovskite CaTiO₃ with 4 La for Ca in 8 formula units, made neutral, with its cations in a quasi-random order, stress-free: what makes it neutral changes", "perovskite CaTiO₃ with n times 1 La for Ca and 1 Sc for Ti, with its cations in a quasi-random order, stress-free: the share changes", "perovskite CaTiO₃ with 4 M for Ca and 4 Sc for Ti in 8 formula units, with its cations in a quasi-random order, stress-free: M changes"], "method": "Plane-wave PAW DFT in VASP 6.6.1 (a patched build, r10), at 0 K and without spin, in a neutral periodic cell, Ca₄La₄Ti₄Sc₄O₂₄. It has a cutoff of 600 eV, mostly the GW potentials, a correction for Pulay stress, and 8 k-points, moved a quarter of a step off Γ. Its cations' order is the one in that cell whose pair correlations are nearest to a random alloy's. The learned potential PET-MAD searched for distortions from 34 shaken starts, and PBEsol relaxed its lowest 3 minima and went on from the lowest. As the cell repeats, its added La and Sc atoms form an endless network of sites under 4 Å apart. Each functional relaxed the atoms and the lattice itself, and went on downhill wherever a vibration at Γ was unstable, alone or with a strain, whose stiffness was taken from the learned potential. So only distortions with this cell's period were tried. Each other phase has its own search and relaxations, in a cell and on a k-mesh of its own. HSE06's energies are for the r²SCAN+rVV10 structures, as PBEsol's on a fine k-mesh plus the hybrid's change from it on a coarse one.", "definitions": "A formula unit is that of the undoped host, CaTiO₃, with its share of any added or missing atoms. Energies have no zero-point or thermal part, and no surfaces. A cell's framework is the bonds of the cations on Ti's sites, up to 1.3 times each one's mean length. The cell counts as its phase while it keeps most of the ideal framework's bonds, gains few others, and keeps roughly its shape, so it may be tilted, distorted, or rebuilt around a dopant. Coordinations are Hoppe's effective ones. Other compounds of these elements, which weren't tried, may lie lower.", "known_errors": ["These energies have no check against measurements for such oxides.", "In four cases, finer k-meshes moved these energies by up to 1.5 meV per formula unit (6% of that difference), and HSE06's by up to 4 meV (1% of that one).", "A doped cell is one arrangement, and not an average over them. So the arrangement, and the cell's shape, can decide the sign of a change, and of a trend with the share.", "The learned potential slightly favours polar forms. Of the first 135 cells that were searched again from another seed, two ended lower, by 1 and 4 meV per formula unit. "], "a_formula_unit_could_split_into": {"perovskite CaTiO₃": 0.5, "perovskite LaScO₃": 0.5}, "its energy over the compounds into which it could split, in meV per formula unit": {"r²SCAN+rVV10": 76.2, "PBEsol": 62.4, "LDA": 75.0, "HSE06": 67.1, "methods_agree_on_the_sign": "yes"}, "each_phase_in_r²SCAN+rVV10": {"perovskite": {"space_group": "P1", "a_b_c_A": [3.938, 3.938, 3.93], "volume_per_formula_unit_A3": 60.93, "mean_bond_A_and_coordination": {"Ca": [2.493, 6.9], "La": [2.526, 7.4], "Ti": [1.958, 5.7], "Sc": [2.077, 5.9]}, "framework's_bonds": {"ideal": 48, "lost": 0, "new": 0}, "largest_shift_from_an_ideal_site_A": 0.65, "HSE06_gap_eV": 4.09}, "perovskite CaTiO₃": {"space_group": "Pnma", "a_b_c_A": [3.813, 3.813, 3.802], "volume_per_formula_unit_A3": 55.25, "mean_bond_A_and_coordination": {"Ca": [2.462, 7.7], "Ti": [1.953, 6.0]}, "framework's_bonds": {"ideal": 24, "lost": 0, "new": 0}, "largest_shift_from_an_ideal_site_A": 0.44, "HSE06_gap_eV": 3.97}, "perovskite LaScO₃": {"space_group": "Pnma", "a_b_c_A": [4.045, 4.045, 4.036], "volume_per_formula_unit_A3": 66.01, "mean_bond_A_and_coordination": {"La": [2.518, 6.6], "Sc": [2.098, 6.0]}, "framework's_bonds": {"ideal": 24, "lost": 0, "new": 0}, "largest_shift_from_an_ideal_site_A": 0.58, "HSE06_gap_eV": 5.87}}, "run_times": ["a search with the learned potential PET-MAD, 3 runs (20 to 40 atoms): 70 to 223 s each on 16 vCPUs (AMD EPYC).", "PBEsol relaxation in VASP, 5 runs (40 atoms): 400 to 1,284 s each on 32 vCPUs (AMD EPYC, Intel Xeon).", "PBEsol forces on displaced atoms in VASP, 13 runs (40 atoms): 1,347 to 2,781 s each on 32 vCPUs (AMD EPYC, Intel Xeon).", "r²SCAN+rVV10 relaxation in VASP, 2 runs (40 atoms): 843 to 1,209 s each on 32 vCPUs (AMD EPYC).", "PBEsol permittivity and Born charges by perturbation theory in VASP, 2 runs (40 atoms): 2,173 to 2,457 s each on 32 vCPUs (AMD EPYC).", "r²SCAN+rVV10 forces on displaced atoms in VASP, 8 runs (40 atoms): 1,078 to 1,656 s each on 32 vCPUs (AMD EPYC, Intel Xeon).", "r²SCAN+rVV10 relaxation under constant forces in VASP, 5 runs (40 atoms): 905 to 2,167 s each on 32 vCPUs (AMD EPYC, Intel Xeon).", "r²SCAN+rVV10 levels on a fine mesh in VASP (40 atoms): 1,023 s on 32 vCPUs (AMD EPYC).", "PBEsol relaxation under constant forces in VASP, 2 runs (40 atoms): 543 to 896 s each on 32 vCPUs (AMD EPYC, Intel Xeon).", "PBEsol levels on a fine mesh in VASP, 2 runs (40 atoms): 624 to 1,782 s each on 32 vCPUs (AMD EPYC, Intel Xeon).", "LDA relaxation in VASP (40 atoms): 606 s on 32 vCPUs (AMD EPYC).", "LDA forces on displaced atoms in VASP, 4 runs (40 atoms): 319 to 1,878 s each on 32 vCPUs (AMD EPYC, Intel Xeon).", "LDA permittivity and Born charges by perturbation theory in VASP (40 atoms): 1,810 s on 32 vCPUs (AMD EPYC).", "LDA relaxation under constant forces in VASP, 2 runs (40 atoms): 691 to 1,019 s each on 32 vCPUs (AMD EPYC).", "LDA levels on a fine mesh in VASP (40 atoms): 705 s on 32 vCPUs (AMD EPYC).", "HSE06 single point in VASP, 3 runs (20 to 40 atoms): 379 to 1,221 s each on 32 vCPUs (AMD EPYC).", "dielectric-dependent hybrid single point in VASP (40 atoms): 1,019 s on 32 vCPUs (Intel Xeon).", "PBEsol relaxation in VASP, 4 runs (20 atoms): 103 to 726 s each on 16 vCPUs (AMD EPYC, Intel Xeon).", "PBEsol forces on displaced atoms in VASP, 4 runs (20 atoms): 582 to 1,097 s each on 16 vCPUs (AMD EPYC).", "r²SCAN+rVV10 relaxation in VASP, 2 runs (20 atoms): 630 to 643 s each on 16 vCPUs (AMD EPYC, Intel Xeon).", "PBEsol permittivity and Born charges by perturbation theory in VASP, 2 runs (20 atoms): 872 to 2,696 s each on 16 vCPUs (AMD EPYC).", "r²SCAN+rVV10 forces on displaced atoms in VASP, 5 runs (20 atoms): 498 to 1,093 s each on 16 vCPUs (AMD EPYC, Intel Xeon).", "LDA relaxation in VASP, 2 runs (20 atoms): 141 to 294 s each on 16 vCPUs (AMD EPYC).", "LDA forces on displaced atoms in VASP, 3 runs (20 atoms): 151 to 623 s each on 16 vCPUs (AMD EPYC).", "PBEsol levels on a fine mesh in VASP, 2 runs (20 atoms): 107 to 169 s each on 16 vCPUs (AMD EPYC, Intel Xeon)."]}